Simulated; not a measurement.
{"property": "nucleation of a metal on a surface: a small cluster, flat against heaped", "metal": "Mo", "atoms": 3, "substrate": "bare β-Si₃N₄(0001)", "series": ["Mo clusters on bare β-Si₃N₄(0001), by the number of atoms", "Clusters of 3 atoms on bare β-Si₃N₄(0001), by the metal", "Clusters of 3 Mo atoms, by the substrate"], "slab": "The slab was cut from the bulk crystal, with five atomic planes. Its lowest layers are held at the bulk's places, and their cut bonds are capped with H. Its top was annealed with the learned potential PET-MAD-S 1.6, and r²SCAN+rVV10 then chose among several forms. Its cell has 123 atoms. This is the cleaved face, whose threefold Si and twofold N atoms have states in the gap. The crystal's own narrow channels run straight through the slab, to its held back. So a structure in which the slab's atoms have moved far can count some of that gain as binding.", "method": "Plane-wave PAW DFT, with a dipole correction, a 2×2 k-mesh and 0.03 eV of Gaussian smearing, from which the energies are extrapolated to none. r²SCAN+rVV10 (cutoff 510 eV) chose the structures. PBEsol (510 eV) and rev-vdW-DF2 (510 eV) relaxed those again wherever they give a value, with no wider search. All are on r²SCAN+rVV10's lattice. In the DFT code each final energy had a search for lower electronic states with collinear spins, which doesn't try every magnetic order. There is no spin–orbit, zero-point or thermal term, and no vibrations were calculated. The free atom is in each method's lowest state, which needn't be the real atom's.", "search": "The learned potentials PET-MAD-S v1.6.0 and PET-OMat-S v1.0.0 (with D3) and a third one relaxed 370 random, grown and altered starts, and any that split or came within 4.3 Å of its periodic image was dropped. r²SCAN+rVV10 at 450 eV on a 1×1 k-mesh shifted off Γ began to relax 14 of their low structures, and went on with 6, of which 4 had the full settings. A potential also chose some of the relaxations' steps, but every structure here ends on DFT's own forces (at most 0.06 eV/Å, or 0.08 in the other relaxed methods).", "definitions": "A cluster is heaped if an atom sits on top of others, or stands over 1.2 Å above one and clearly further from the slab, so an upright one counts. Any other is called flat, and can be tilted, puckered or even three-dimensional. Either may be a saddle. One under which a bond of the slab has parted counts apart, as reacted. Reactions, alloying and defects weren't searched for. But for their difference, the energies are of the lower of flat and heaped, and a positive binding is a gain.", "known_errors": "This method missed our own marks against measurements. In r²SCAN+rVV10, dimers' binding on metals had a median error of 47% (0.09 eV; always guessing the measured median gives 34%), too strong in 6 of 14, with the right sign in 10 of 11 changes over 0.1 eV. Lone atoms' binding, nearly all on metals, had a median error of 26% (0.53 eV; always guessing the measured median gives 15%), too strong in 21 of 26, with the right sign in 48 of 62 changes over 0.1 eV. Whether the flat cluster of six is the lower gave the observed wetting in 50 of 59 pairs, and wrongly said 'wets' in 9 and 'does not wet' in 0, while guessing that metals alone are wetted gets 50. No nitride, silica or passivated face was among these. A search of twice the effort from another seed, on 25 random pairs of this sort, ended over 0.1 eV lower for 8 of 129 structures and as much higher for 1 (by at most 1.2 eV, or 11% of that one's binding against free atoms). It found 6 forms that the first hadn't, and missed 3. With a denser mesh (and a metal one layer thicker) or a wider sheet, the binding per atom of 12 clusters of four against free atoms moved by at most 0.09 eV (2%). Heaped less flat moved by at most 0.11 eV (10% of its mean size), but for one case whose new search missed the lowest heap, by 2.0 eV.", "doubts": ["Some of these results are doubtful; see the notes after them."], "note": "Its heaped form reaches 1.7 Å deeper than the flat one, into the surface or a hollow of it, and so isn't a mound on top.", "energies_eV": {"heaped less flat, for the whole cluster (positive if flat is lower)": {"r²SCAN+rVV10": 0.69, "PBEsol": 0.38, "rev-vdW-DF2": 0.43}, "binding per atom, against lone adatoms": {"r²SCAN+rVV10": 0.04, "PBEsol": 0.2, "rev-vdW-DF2": 0.22}, "binding of the last atom, against a lone adatom": {"r²SCAN+rVV10": -0.02, "PBEsol": -0.43, "rev-vdW-DF2": -0.25}, "energy per atom over the bulk metal": {"r²SCAN+rVV10": 0.84, "PBEsol": 0.91, "rev-vdW-DF2": 0.85}, "binding per atom, against free atoms": {"r²SCAN+rVV10": 5.15, "PBEsol": 6.21, "rev-vdW-DF2": 5.91}}, "agreement_on_the_sign": {"heaped less flat, for the whole cluster (positive if flat is lower)": "all 3 methods agree", "binding per atom, against lone adatoms": "too close to tell, as a value is within 0.04 eV of zero"}, "reacted_over_the_lowest_intact_in_r²SCAN+rVV10_eV": -0.03, "structures_in_r²SCAN+rVV10": {"surface_cell_ang": [[13.16, 0.0], [-6.58, 11.4]], "flat": {"shape": "planar", "raised_atoms": 0, "distances_between_neighbours_ang": [2.41, 2.42, 2.43], "each_atom's_nearest_in_the_slab_ang": ["N 1.99", "N 1.97", "N 1.99"], "heights_over_the_clean_slab's_highest_atom_but_H_ang": [1.32, 1.25, 1.24], "largest_move_of_a_slab_atom_but_H_ang": 0.42, "bader_charge_e": 1.82, "atoms'_Hirshfeld_moments_muB": [0.8, -0.5, 1.4], "moment_of_the_cell_muB": 2.0, "highest_filled_and_lowest_empty_level_on_the_mesh_from_the_vacuum_eV": [-4.59, -3.9], "binding_within_the_cluster_lifted_off_and_frozen_eV": 3.42, "binding_of_that_frozen_cluster_to_the_slab_eV": 12.03, "distance_to_its_periodic_image_ang": 11.1, "atoms_from_its_middle_ang": ["Mo -0.76 -1.18 0.05", "Mo 1.40 -0.06 -0.02", "Mo -0.63 1.24 -0.03"], "nearest_slab_atoms_ang": ["N 2.15 -1.00 -1.58", "N -1.92 -1.39 -1.56", "N -0.25 2.45 -1.56", "Si -2.56 0.22 -1.44", "Si 1.45 2.12 -1.45", "Si 1.04 -2.32 -1.46", "Si -1.22 2.45 -2.97", "Si 2.69 -0.17 -2.98", "Si -1.53 -2.26 -2.98", "N -2.22 1.02 -2.97", "N 1.97 1.41 -2.97"]}, "heaped": {"shape": "planar", "raised_atoms": 1, "distances_between_neighbours_ang": [2.26, 2.31, 2.64], "each_atom's_nearest_in_the_slab_ang": ["N 1.97", "N 2.07, N 2.21, Si 2.36", "Si 2.45, N 2.49"], "heights_over_the_clean_slab's_highest_atom_but_H_ang": [1.21, -0.42, 1.51], "largest_move_of_a_slab_atom_but_H_ang": 0.53, "bader_charge_e": 1.93, "atoms'_Hirshfeld_moments_muB": [0.0, 0.0, 0.0], "moment_of_the_cell_muB": 0.0, "highest_filled_and_lowest_empty_level_on_the_mesh_from_the_vacuum_eV": [-4.42, -3.38], "binding_within_the_cluster_lifted_off_and_frozen_eV": 3.99, "binding_of_that_frozen_cluster_to_the_slab_eV": 10.77, "distance_to_its_periodic_image_ang": 11.2, "atoms_from_its_middle_ang": ["Mo 1.34 0.29 0.44", "Mo -0.72 0.49 -1.19", "Mo -0.62 -0.78 0.74"], "nearest_slab_atoms_ang": ["N 2.00 -0.81 -1.06", "N -0.61 2.55 -1.09", "N -2.34 -1.01 -1.04", "Si -3.08 0.53 -0.98", "N -2.57 1.35 -2.50", "Si 0.75 -2.01 -0.87", "Si 1.08 2.43 -0.80", "N -0.17 -1.92 -2.43", "Si -1.57 2.83 -2.46", "N 1.56 1.66 -2.44", "Si -1.94 -1.92 -2.43", "Si 2.38 0.12 -2.46"]}, "reacted": {"shape": "planar", "distances_between_neighbours_ang": [2.35, 2.44, 2.71], "each_atom's_nearest_in_the_slab_ang": ["N 1.93", "N 2.01", "N 1.93, N 2.02"], "heights_over_the_clean_slab's_highest_atom_but_H_ang": [1.18, 1.49, 0.14], "slab_bonds_parted": {"N–Si": 1, "Si–Si": 1}, "largest_move_of_a_slab_atom_but_H_ang": 1.34, "bader_charge_e": 2.19, "atoms'_Hirshfeld_moments_muB": [0.9, -0.6, 0.7], "moment_of_the_cell_muB": 2.0, "highest_filled_and_lowest_empty_level_on_the_mesh_from_the_vacuum_eV": [-4.34, -3.41], "distance_to_its_periodic_image_ang": 10.8, "atoms_from_its_middle_ang": ["Mo -0.91 1.15 0.24", "Mo 1.19 0.13 0.56", "Mo -0.28 -1.28 -0.80"], "nearest_slab_atoms_ang": ["N -0.47 2.29 -1.26", "N 1.57 -0.86 -1.14", "N -2.21 -1.58 -1.31", "N -0.16 -2.69 -2.62", "Si 0.28 -3.60 -1.08", "Si 1.23 1.95 -1.13", "Si -2.82 0.00 -1.05", "Si -1.93 -2.49 -2.70", "Si -1.49 2.22 -2.65", "N -2.50 0.81 -2.63", "Si 2.35 -0.35 -2.61"]}}, "lone_adatom": {"binding_against_the_free_atom_eV": {"r²SCAN+rVV10": 5.11, "PBEsol": 6.02, "rev-vdW-DF2": 5.69}, "in_r²SCAN+rVV10": {"each_atom's_nearest_in_the_slab_ang": ["N 1.96, N 2.23"], "heights_over_the_clean_slab's_highest_atom_but_H_ang": [0.39], "largest_move_of_a_slab_atom_but_H_ang": 0.45, "bader_charge_e": 1.24, "atoms'_Hirshfeld_moments_muB": [2.1], "moment_of_the_cell_muB": 2.0, "highest_filled_and_lowest_empty_level_on_the_mesh_from_the_vacuum_eV": [-5.47, -4.18]}}, "free_atom's_unpaired_electrons": {"r²SCAN+rVV10": 6.0, "PBEsol": 6.0, "rev-vdW-DF2": 6.0, "HSE06+D3(BJ)": 6.0}, "bulk_metal_cohesive_energy_eV": {"r²SCAN+rVV10": 5.99, "PBEsol": 7.12, "rev-vdW-DF2": 6.76}, "clean_slab_in_r²SCAN+rVV10": {"band_edges_from_the_vacuum_on_a_3x3_mesh_through_Gamma_eV": [-6.19, -3.34]}, "other_runs": "Those of the lone adatom, the clean slab and the other references are in this pair's record of two atoms, and each smaller cluster's in its own.", "notes_on_the_results": {"doubts": ["An atom of the heaped cluster of 2 lies 1.3 Å below the slab's highest atom but H, and so in the surface or a hollow of it.", "The lowest cluster of 2 lies at another depth than this size's, by over 1.5 Å. So a binding that counts from such a one includes a change of place, and can be large and of either sign.", "The lone adatom is only metastable. A separate search found one that stretches or opens a bond of the surface, and is more strongly bound by 0.27 eV in PBEsol (4% of its binding), 0.21 eV in rev-vdW-DF2 (4% of its binding) and 0.10 eV in r²SCAN+rVV10 (2% of its binding).", "The program questioned the state or energy of the heaped cluster of 2 in HSE06+D3(BJ) (dispersion_reference_change)."]}, "run_times": ["relaxations with a learned potential, and not DFT, 4 runs (126 atoms): 1 to 9 s each on one shared H100.", "search for a cluster's structures on the learned potential PET-MAD-S v1.6.0 (126 atoms): 1,186 s on 8 vCPUs (AMD EPYC).", "search for a cluster's structures on the learned potential PET-OMat-S v1.0.0 (126 atoms): 899 s on 8 vCPUs (AMD EPYC).", "r²SCAN+rVV10 points of a first look at a cluster, in the DFT code, 5 runs (126 atoms): 218 to 607 s each on 8 vCPUs (AMD EPYC, Intel Xeon).", "r²SCAN+rVV10 points of a first look at a cluster (first steps chosen on PET-MAD-S v1.6.0, corrected to them), in the DFT code, 5 runs (126 atoms): 333 to 1,718 s each on 8 vCPUs (Intel Xeon).", "r²SCAN+rVV10 points of a first look at a cluster (first steps chosen on PET-OMat-S v1.0.0, corrected to them), in the DFT code, 4 runs (126 atoms): 269 to 671 s each on 8 vCPUs (AMD EPYC, Intel Xeon).", "r²SCAN+rVV10 points that relax a cluster (first steps chosen on PET-OMat-S v1.0.0, corrected to them), in the DFT code, 3 runs (126 atoms): 87 to 251 s each on 8 vCPUs (AMD EPYC, Intel Xeon).", "r²SCAN+rVV10 points that relax a cluster (first steps chosen on PET-MAD-S v1.6.0, corrected to them), in the DFT code, 2 runs (126 atoms): 153 to 159 s each on 8 vCPUs (AMD EPYC, Intel Xeon).", "r²SCAN+rVV10 points that relax a cluster, in the DFT code (126 atoms): 428 s on 8 vCPUs (AMD EPYC).", "r²SCAN+rVV10 points that relax a cluster, with the search for lower states (first steps chosen on PET-MAD-S v1.6.0, corrected to them), in the DFT code (126 atoms): 791 s on 16 vCPUs (Intel Xeon).", "r²SCAN+rVV10 points that relax a cluster, with the search for lower states, in the DFT code (126 atoms): 1,731 s on 16 vCPUs (Intel Xeon).", "r²SCAN+rVV10 points that relax a cluster, with the search for lower states (first steps chosen on PET-OMat-S v1.0.0, corrected to them), in the DFT code, 2 runs (126 atoms): 612 to 639 s each on 16 vCPUs (AMD EPYC, Intel Xeon).", "PBEsol points that relax a cluster, with the search for lower states (first steps chosen on PET-MAD-S v1.6.0, corrected to them), in the DFT code (126 atoms): 566 s on 16 vCPUs (AMD EPYC).", "rev-vdW-DF2 points that relax a cluster, with the search for lower states (first steps chosen on PET-MAD-S v1.6.0, corrected to them), in the DFT code (126 atoms): 275 s on 16 vCPUs (AMD EPYC).", "r²SCAN+rVV10 single points of a cluster lifted off its slab, with the search for lower states, in the DFT code, 2 runs (3 atoms): 289 to 427 s each on 8 vCPUs (Intel Xeon).", "PBEsol points that relax a cluster, with the search for lower states (first steps chosen on PET-OMat-S v1.0.0, corrected to them), in the DFT code (126 atoms): 252 s on 16 vCPUs (Intel Xeon).", "rev-vdW-DF2 points that relax a cluster, with the search for lower states (first steps chosen on PET-OMat-S v1.0.0, corrected to them), in the DFT code (126 atoms): 272 s on 16 vCPUs (Intel Xeon)."]}